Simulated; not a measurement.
{"formula": "Ti7Bi4", "space_group": "C2/m", "property": "Bader charges", "method": {"name": "r²SCAN, with Bader's analysis of the density", "program": "our DFT code", "known_error": "In our tests on over 100 crystals, our DFT code's and VASP's mean charges of an element differed by 0.01 e in the median, and by about 0.3 e at most, in perchlorates, where our DFT code's match a calculation with all the electrons."}, "notes": ["Sites are numbered by element in the order of the structure's list, and are given only where an element's atoms differ by 0.05 e or more.", "A Bader charge is not an oxidation state: in a salt it's usually smaller, and in an alloy it also counts how the atoms share the space.", "Our own script averages the atoms' charges, and gives any maximum of the density on a bond between two like atoms of a non-metal or metalloid to those atoms.", "Electrons between the atoms, as in an electride, count as an atom's unless the density has a maximum there.", "The values leave out spin–orbit coupling.", "The remaining notes are on the crystal's structure and ground state.", "r²SCAN can give a metal moments that are too large, or that the real one lacks, and can choose the wrong order."], "caution": "The crystal's structure or ground state is in some doubt; see the notes after the results.", "values": {"mean_charges_e": {"Ti": 0.81, "Bi": -1.41}, "charges_of_unlike_sites_e": {"Ti1": 0.68, "Ti2": 0.7, "Ti3": 0.78, "Ti4": 0.94, "Ti5": 0.85, "Ti6": 0.86, "Ti7": 0.81, "Ti8": 0.71, "Bi1": -1.39, "Bi2": -1.42, "Bi3": -1.43, "Bi4": -1.41}, "mean_basin_volumes_Å3": {"Ti": 14.3, "Bi": 33.8}}, "structure": {"cell": {"a": 14.872, "b": 4.264, "c": 15.343, "beta": 104.65}, "sites": [["Ti", "2a", 0, 0, 0], ["Ti", "2d", 0, 0.5, 0.5], ["Ti", "4i", 0.0065, 0, 0.6185], ["Ti", "4i", 0.1674, 0, 0.5219], ["Ti", "4i", 0.1549, 0, 0.2668], ["Ti", "4i", 0.2286, 0, 0.7761], ["Ti", "4i", 0.3796, 0, 0.043], ["Ti", "4i", 0.4276, 0, 0.8735], ["Bi", "4i", 0.0444, 0, 0.8215], ["Bi", "4i", 0.1985, 0, 0.0898], ["Bi", "4i", 0.3512, 0, 0.3471], ["Bi", "4i", 0.3648, 0, 0.6123]], "relaxed_in": "r²SCAN", "starting_structure": "a guess, made by putting other elements into another crystal's structure, and relaxing or resizing it with learned potentials"}, "ground_state": {"method": "r²SCAN", "program": "our DFT code", "energy_above_hull_meV_per_atom": 54, "magnetic_order": "antiferromagnetic"}, "notes_on_the_results": {"notes": ["The remaining notes are on the crystal's structure and ground state.", "The crystal's relaxation moved far from the starting structure.", "In its magnetic order, a distortion shifts atoms by up to 0.04 Å, which is averaged out in the structure that is given."]}, "run_times": {"this_property": ["Our DFT code, r²SCAN single point with Bader charges (44 atoms, 120 k-points, spin-polarised): 1.7 h on 16 vCPUs (Intel Xeon)."]}}